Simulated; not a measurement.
{"material": "Fm-3m NbN(100) on Fm-3m GeTe(100)", "family": "metals on semiconductors and insulators", "design": {"substrate": "GeTe Fm-3m", "film": "NbN", "fit": 1}, "method": "One abrupt interface between two stoichiometric slabs in vacuum, at 0 K, with the film strained to the substrate. Indices are on the axes of each space group's standard setting. Each crystal was relaxed beforehand in r²SCAN+rVV10 in VASP. The learned potential PET-MAD ranked its faces and endings, and with D3 chose the arrangement, and but for magnetic metals and some other magnets set the film's thinning and inner displacements and each slab's far face, which DFT holds as they are. r²SCAN+rVV10 in our DFT code (PAW, 480 eV, dipole correction) relaxed up to 6 Å on each side of the interface, and the same atoms of each slab alone, for up to three pairs of endings. The values are those of the pair with the highest work of separation less the cost of its two cuts, which is the potential's less what the bare slabs gain in DFT. Band edges are those of the unstrained bulk crystals in HSE06, plus any spin–orbit shift from r²SCAN in VASP, lined up by the atoms' potentials in each slab's middle, and followed to the interface along any field there.", "check_against_measurements": {"summary": "The barriers were compared with published measurements on 249 pairs, whatever face was measured and with a pair's two barriers related by its measured gap, and were 0.45 eV off for electrons and 0.53 for holes (root mean square), with the largest misses on wide gaps. Their differences between two substrates under one metal beat predicting none, though for electrons only narrowly without the gaps of over 5 eV, but those between two metals on one substrate didn't: they were 0.44 eV off against 0.38, though 70% of those measured at 0.2 eV or more had the right sign. The works were compared with those of 62 pairs, mostly from liquid drops on ceramics or glass and then raised by 28% (the median by which the solid metals' calculated surface energies exceed their liquids' measured surface tensions), and were 0.76 J/m² too high on average, most of all on nitrides, SiC and diamond, and their differences were worse than predicting none (1.04 against 0.54 J/m²). The dipole is unchecked. Where two metals' barriers were calculated to differ by 0.65 eV or more, the measured difference was typically a third of that, so a ranking of metals is the calculation's, and may not hold in real contacts. The 25 electron barriers that were calculated at 0.6 eV or less, with 1.5 eV or more for holes, were 0.5 eV too low on average. About a fifth of the library was added after this comparison: most of its magnets, ordered alloys and semimetals, every crystal of over 24 atoms, and those with Pr, Nd or a noble gas. Eleven electron barriers with those metals, seven of them Cr's, were then 0.77 eV off, or 0.43 without Cr on BN, which was 2.2 eV too low. Three more were stopped unfinished.", "properties": {"electron barrier": {"bar": "missed, with an error in a change of substrate of 0.63 eV, against a bar of 0.40 and 1.31 for predicting no change", "least_change_taken_as_resolved": "0.65 eV"}, "hole barrier": {"bar": "missed, with an error in a change of substrate of 0.80 eV, against a bar of 0.40 and 1.71 for predicting no change", "least_change_taken_as_resolved": "0.8 eV"}}, "failed": {"a barrier's change between two metals on one substrate": "an error of 0.44 eV, against a bar of 0.40 and 0.38 for predicting no change", "work of separation": "an error in a change of 1.04 J/m², against a bar of 0.45 and 0.54 for predicting no change"}}, "known_limit": "Against measurements of liquid metals on crystals with a gap, this method's works of separation did worse than predicting no change. They are those of ideal, clean faces, and can be many times the measured ones, above all on diamond, SiC and nitrides. Our DFT code often warns that a k-mesh, which is shifted off Γ, lacks the crystal's symmetry. For 107 bulk crystals with that warning, the HSE06 gaps were within 0.1 eV of VASP's. Its effect on the slabs is untested.", "warnings": ["Spin–orbit coupling may close or invert GeTe's gap, which these edges don't allow for, so they may be out by a few tenths of an eV.", "Nothing tests how far the two crystals would react in time, or whether this interface could be grown. Other faces, endings or oxygen contents can give very different values."], "caution": "Some of these results are doubtful; see the notes after them.", "substrate": {"formula": "GeTe", "space_group": "Fm-3m", "lattice_lengths_A": [5.945, 5.945, 5.945], "face": "(100)", "cells_in_the_ending": 1, "outer_planes_before_relaxing": "GeTe, GeTe at 3.0 Å", "on_the_relaxed_bare_face": "each element's outermost atom lies at a depth of 0.0 Å for Te and 0.2 Å for Ge", "hse06_gap_eV": 0.28, "r2scan_rvv10_gap_without_spin_orbit_coupling_eV": 0.12, "spin_orbit_coupling_included": true, "bare_ionisation_energy_eV": 4.28, "bare_electron_affinity_eV": 4.0}, "film": {"formula": "NbN", "space_group": "Fm-3m", "lattice_lengths_A": [4.404, 4.404, 4.404], "face": "(100)", "cells_in_the_ending": 1, "outer_planes_before_relaxing": "NbN, NbN at 2.2 Å", "on_the_relaxed_bare_face": "each element's outermost atom lies at a depth of 0.0 Å for N and 0.5 Å for Nb", "note": "The lattice lengths are the unstrained crystal's, and the bare levels the strained film's.", "bare_work_function_eV": 3.64}, "fit": "2 cells of NbN(100) on 1 of GeTe(100), with [010] along [011], in 17.7 Å² and 40 atoms; the film is strained by −4.6% and −4.6% in the plane and +1.9% along its normal", "values": {"electron_barrier_eV": -0.03, "hole_barrier_eV": 0.31, "work_of_separation_J_per_m2": 1.24, "shortest_distance_across_A": 2.98, "interface_dipole_eV": -0.32}, "standard_errors": {"electron_barrier_eV": 0.2, "hole_barrier_eV": 0.2, "interface_dipole_eV": 0.2}, "definitions": {"electron_barrier_eV": "The substrate's conduction edge less the Fermi level.", "hole_barrier_eV": "The Fermi level less the substrate's valence edge.", "work_of_separation_J_per_m2": "The energy to part the interface into two relaxed slabs, with the film still strained.", "shortest_distance_across_A": "The shortest distance between an atom of the substrate and one of the film.", "interface_dipole_eV": "How far joining raises the film's levels against the substrate's, from where a common vacuum level puts them.", "standard_errors": "Rough allowances for tied endings, a field in a slab, charge in r²SCAN's bands or a semimetal's gap on the k-mesh. They aren't statistical, and leave out the method's own error."}, "search": ["the learned potential PET-MAD, with D3's dispersion, relaxed 32 placings, and has a work of separation of 1.37 J/m² for this one", "GeTe ends, before relaxing and in one cell of its face, in GeTe, GeTe at 3.0 Å", "NbN ends, before relaxing and in one cell of its face, in NbN, NbN at 2.2 Å"], "other_endings": [], "bonding": "shortest distance across 2.98 Å (Nb–Te, the film's atom first); contacts within 1.17 times their covalent radii and 0.7 Å of both atoms' shortest: Nb–Te 5.7 per nm² at 2.98 Å, Nb–Ge 5.7 per nm² at 3.00 Å", "structure": {"cell_A": [[4.204, 0.0, 0.0], [0.0, 4.204, 0.0], [0.0, 0.0, 50.4]], "symbols": "Ge Te Ge Te Ge Te Ge Te Ge Te Ge Te Ge Te Ge Te Nb N Nb N Nb N Nb N Nb N Nb N Nb N Nb N Nb N Nb N Nb N Nb N", "substrate_atoms": 16, "positions_from_the_learned_potential_A": [[2.1, 2.27, 7.8], [0.0, 4.08, 7.63], [4.2, 0.09, 10.46], [2.1, 2.0, 10.58], [2.1, 2.1, 13.6], [0.0, 0.0, 13.6], [0.0, 0.0, 16.58], [2.1, 2.1, 16.58], [2.1, 2.1, 19.55], [0.0, 0.0, 19.55], [0.0, 0.0, 22.52], [2.1, 2.1, 22.52], [2.11, 2.01, 25.4], [0.01, 0.1, 25.56], [0.02, 4.07, 28.42], [2.12, 2.22, 28.36], [0.02, 2.21, 42.44], [0.02, 0.11, 42.77], [0.01, 0.11, 40.51], [0.01, 2.21, 40.24], [0.01, 2.22, 38.04], [0.01, 0.11, 38.04], [0.01, 0.06, 35.93], [0.01, 2.16, 35.64], [0.01, 2.17, 33.34], [0.0, 0.07, 33.61], [0.02, 0.12, 31.33], [0.01, 2.22, 31.13], [2.12, 0.11, 42.44], [2.12, 2.21, 42.77], [2.12, 2.22, 40.51], [2.11, 0.11, 40.24], [2.11, 0.12, 38.04], [2.11, 2.22, 38.04], [2.11, 2.28, 35.92], [2.11, 0.18, 35.64], [2.11, 0.17, 33.35], [2.11, 2.27, 33.63], [2.12, 2.22, 31.31], [2.12, 0.12, 31.13]], "relaxed_positions_A": [[2.1, 2.27, 7.8], [0.0, 4.08, 7.63], [4.2, 0.09, 10.46], [2.1, 2.0, 10.58], [2.1, 2.1, 13.6], [0.0, 0.0, 13.6], [0.0, 0.0, 16.58], [2.1, 2.1, 16.58], [2.1, 2.1, 19.55], [0.0, 0.0, 19.55], [0.0, 0.0, 22.52], [2.1, 2.1, 22.52], [2.11, 1.89, 25.41], [0.01, -0.03, 25.49], [-0.0, 3.94, 28.43], [2.1, 2.11, 28.38], [0.01, 2.04, 42.9], [0.01, -0.06, 43.23], [0.0, -0.06, 40.96], [0.0, 2.04, 40.69], [-0.0, 2.04, 38.49], [-0.0, -0.06, 38.5], [-0.0, -0.06, 36.31], [-0.0, 2.03, 35.7], [0.0, 2.04, 33.47], [-0.0, -0.07, 33.62], [-0.0, -0.05, 31.42], [-0.0, 2.04, 31.21], [2.11, -0.07, 42.9], [2.11, 2.04, 43.23], [2.1, 2.04, 40.96], [2.1, -0.06, 40.69], [2.1, -0.06, 38.49], [2.1, 2.04, 38.5], [2.1, 2.04, 36.31], [2.1, -0.06, 35.7], [2.1, -0.05, 33.47], [2.1, 2.05, 33.61], [2.1, 2.04, 31.36], [2.1, -0.06, 31.21]], "largest_force_eV_per_A": 0.072}, "notes_on_the_results": {"warnings": ["The Fermi level has reached r²SCAN's own conduction band, whose carriers hold it back, so the barriers are less sure. The edges are read just behind the relaxed atoms.", "A negative barrier's size isn't reliable, since the edges were corrected after the charge had settled, and the k-mesh misses the band's extremum. It means that there is little or no barrier, and that the other is about the gap.", "In the joined cell, through much of the slab of NbN, some distances between neighbours have changed by about 0.5 Å beyond any strain, so it may no longer have the structure that is named."]}, "run_times": ["structure search with the learned potential PET-MAD and D3 (40 atoms): 102 s on 16 vCPUs (AMD EPYC).", "r²SCAN+rVV10 potentials and edges of a bulk crystal in our DFT code (2 atoms): 3 s on 16 vCPUs (AMD EPYC).", "HSE06 band edges of a bulk crystal in our DFT code (2 atoms): 5 s on 16 vCPUs (AMD EPYC).", "r²SCAN+rVV10 relaxation of a slab in our DFT code, 5 runs (16 to 40 atoms): 23 to 259 s each on 16 vCPUs (AMD EPYC, Intel Xeon).", "r²SCAN+rVV10 single point of a slab in our DFT code, 3 runs (16 to 40 atoms): 14 to 82 s each on 16 vCPUs (AMD EPYC, Intel Xeon)."]}